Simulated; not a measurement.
{"formula": "Fr2AgBr4", "space_group": "I4/mmm", "property": "relaxed structure and formation energy", "method": {"name": "r²SCAN+rVV10", "program": "dft", "known_error": "On compounds with a large volume per atom in our tests, it missed measured formation enthalpies by 0.06 eV per atom and volumes by 1.7% on average."}, "notes": ["The values with spin–orbit coupling rest on a further run, with no atom moved. All the others leave it out.", "The hull is built from a list of measured and predicted phases of these elements, in the same method. Most of those were relaxed by a learned potential and then loosely by DFT, which in a few left the potential's cell as it was.", "The states at the Fermi level are averaged over about 0.1 eV.", "A label such as Br1 counts that element's sites, in the structure's order.", "The formation energy is relative to bcc Fr (a calculated form, as the solid has never been made), fcc Ag and solid Br₂.", "Rough estimates, from structures that learned potentials relaxed, put some other structures of this formula higher, and DFT didn't calculate them.", "Nearly all the compounds of Fr from which the hull is built are copies of like elements' compounds, so a missing competing phase is likelier than usual.", "Francium has no stable isotope, so this crystal is radioactive."], "caution": "Some of these results are doubtful; see the notes after them.", "structure": {"cell": {"a": 5.395, "c": 17.947}, "sites": [["Fr", "4e", 0, 0, 0.357], ["Ag", "2a", 0, 0, 0], ["Br", "4c", 0, 0.5, 0], ["Br", "4e", 0, 0, 0.1529]], "relaxed_in": "r²SCAN+rVV10", "before_relaxation": {"source": "a guess, made by putting other elements into another crystal's structure, with its cell estimated from like compounds, by learned potentials and a fit to DFT's volumes", "space_group": "I4/mmm", "cell": {"a": 5.513, "c": 18.022}, "sites": [["Fr", "4e", 0, 0, 0.3594], ["Ag", "2a", 0, 0, 0], ["Br", "4c", 0, 0.5, 0], ["Br", "4e", 0, 0, 0.1536]]}}, "values": {"formation_energy_eV_per_atom": -1.312, "energy_above_hull_meV_per_atom": 28, "band_gap_eV": 0.0, "states_at_fermi_level_per_eV_per_atom": 0.45, "unenhanced_sommerfeld_coefficient_mJ_per_K2_per_mol_of_atoms": 1.06, "density_g_per_cm3": 5.55, "volume_Å3_per_atom": 37.31, "magnetic_order": "none", "list_of_orders": [{"order": "parallel spins", "energy_meV_per_magnetic_atom": -6.9}, {"order": "no moments", "energy_meV_per_magnetic_atom": 0}], "formation_energy_with_spin_orbit_eV_per_atom": -1.311, "band_gap_with_spin_orbit_eV": 0.0, "states_at_fermi_level_with_spin_orbit_per_eV_per_atom": 0.47, "dimensions_of_bonding": 3, "is_polar": false, "nearest_neighbours_Å": {"Ag–Br": 2.7, "Fr–Br": 3.66}, "neighbours": {"Fr": "9 Br (1 at 3.66, 4 at 3.72 and 4 at 3.82 Å)", "Ag": "6 Br (4 at 2.70 and 2 at 2.74 Å) [AgBr₆ octahedron]", "Br1": "2 Ag at 2.70 Å (180° apart) and 4 Fr at 3.72 Å", "Br2": "1 Ag at 2.74 Å and 5 Fr (1 at 3.66 and 4 at 3.82 Å)"}, "lowest_mixture_of_other_formulas": [{"formula": "FrAgBr3", "space_group": "I4/mmm", "share_of_atoms": 0.714, "formation_energy_eV_per_atom": -1.079, "structure_is_by_analogy": true}, {"formula": "FrBr", "space_group": "Pm-3m", "share_of_atoms": 0.286, "formation_energy_eV_per_atom": -1.992, "structure_is_by_analogy": true}], "energy_above_that_mixture_meV_per_atom": 28}, "notes_on_the_results": {"notes": ["DFT reaches this structure both by itself and after a learned potential has taken the relaxation's first steps. No distortion of lower symmetry was looked for, except any that an order of spins or orbitals brings, so the crystal may be unstable against one.", "Through its 6 Br, Ag shares corners with 4 Ag (Ag–Br–Ag 180°). That count leaves out Fr.", "The relaxed crystal is itself among the listed phases, one built by analogy with a form of Cs₂AgBr₄.", "This is the lowest state found from four collinear starts. The list's distances and energies, per Ag, are from rougher runs with fewer k-points, on the structure relaxed from parallel spins. With the two compared states relaxed and with the full k-points, none of them keeps its moments.", "By the formula's charges, there are holes on its Ag or its anions, which r²SCAN+rVV10 may spread too far. So the real crystal may have moments or a gap, as most other salts with such holes do in our calculations."]}, "run_times": {"relaxation_and_ground_state": ["The learned potential PET-MAD, first guess at the structure, which DFT may not use (7 atoms): 9 s on 4 vCPUs (Intel Xeon).", "r²SCAN+rVV10 single point, 10 runs: from 24 s (7 atoms, 64 k-points, light settings) to 2.9 min (14 atoms, 32 k-points, spin-polarised, light settings) on 4 vCPUs (Intel Xeon), summing to 12 min.", "r²SCAN+rVV10 relaxation, 4 runs (7 atoms): from 99 s (147 k-points, 10 steps) to 3.9 min (392 k-points, spin-polarised, 5 steps) on 16 vCPUs (Intel Xeon), summing to 9.7 min.", "r²SCAN+rVV10 relaxation (7 atoms, 75 k-points, 4 steps): 2.2 min on 4 vCPUs (Intel Xeon).", "r²SCAN+rVV10 single point with band energies (7 atoms, 200 k-points, bands at 87 k-points): 13 s on 16 vCPUs (Intel Xeon).", "r²SCAN+rVV10 single point with density of states (7 atoms, 64 k-points, 512-point k-mesh for the density of states): 46 s on 4 vCPUs (Intel Xeon).", "r²SCAN+rVV10+SOC single point with density of states (7 atoms, 64 k-points, 512-point k-mesh for the density of states): 57 s on 16 vCPUs (Intel Xeon).", "Together these used 3.9 vCPU-hours."]}}